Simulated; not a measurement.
{"property": "nucleation of a metal on a surface: a small cluster, flat against heaped", "metal": "Ti", "atoms": 2, "substrate": "α-cristobalite SiO₂(101) with 4.9 single silanols per nm²", "series": ["Ti clusters on α-cristobalite SiO₂(101) with 4.9 single silanols per nm², by the number of atoms", "Clusters of 2 atoms on α-cristobalite SiO₂(101) with 4.9 single silanols per nm², by the metal", "Clusters of 2 Ti atoms, by the substrate"], "slab": "The slab was cut from the bulk crystal, with two sheets of tetrahedra. Its lowest layers are held at the bulk's places, and their cut bonds are capped with H. Its top was annealed with the learned potential PET-MAD-S 1.6, and r²SCAN+rVV10 then chose among several forms. Its cell has 112 atoms.", "method": "Plane-wave PAW DFT, with a dipole correction, a 2×2 k-mesh and 0.03 eV of Gaussian smearing, from which the energies are extrapolated to none. r²SCAN+rVV10 (cutoff 570 eV) chose the structures. PBEsol (510 eV) and rev-vdW-DF2 (510 eV) relaxed those again wherever they give a value, with no wider search. All are on r²SCAN+rVV10's lattice. HSE06+D3(BJ) (510 eV) gives single points on r²SCAN+rVV10's structures. In the DFT code each final energy had a search for lower electronic states with collinear spins, which doesn't try every magnetic order. There is no spin–orbit, zero-point or thermal term, and no vibrations were calculated. The free atom is in each method's lowest state, which needn't be the real atom's.", "search": "The learned potentials PET-MAD-S v1.6.0 and PET-OMat-S v1.0.0 (with D3) and a third one relaxed 406 random, grown and altered starts, some of them as deep as the lone adatom, and any that split or came within 4.3 Å of its periodic image was dropped. r²SCAN+rVV10 at 450 eV on a 1×1 k-mesh shifted off Γ began to relax 32 of their low structures, and went on with 13, of which 5 had the full settings. A potential also chose some of the relaxations' steps, but every structure here ends on DFT's own forces (at most 0.06 eV/Å, or 0.08 in the other relaxed methods).", "definitions": "A cluster is heaped if an atom sits on top of others, or stands over 1.2 Å above one and clearly further from the slab, so an upright one counts. Any other is called flat, and can be tilted, puckered or even three-dimensional. Either may be a saddle. One under which a bond of the slab has parted counts apart, as reacted. Reactions, alloying and defects weren't searched for. But for their difference, the energies are of the lower of flat and heaped, and a positive binding is a gain.", "known_errors": "This method missed our own marks against measurements. In r²SCAN+rVV10, dimers' binding on metals had a median error of 47% (0.09 eV; always guessing the measured median gives 34%), too strong in 6 of 14, with the right sign in 10 of 11 changes over 0.1 eV. Lone atoms' binding, nearly all on metals, had a median error of 26% (0.53 eV; always guessing the measured median gives 15%), too strong in 21 of 26, with the right sign in 48 of 62 changes over 0.1 eV. Whether the flat cluster of six is the lower gave the observed wetting in 50 of 59 pairs, and wrongly said 'wets' in 9 and 'does not wet' in 0, while guessing that metals alone are wetted gets 50. No nitride, silica or passivated face was among these. A search of twice the effort from another seed, on 25 random pairs of this sort, ended over 0.1 eV lower for 8 of 129 structures and as much higher for 1 (by at most 1.2 eV, or 11% of that one's binding against free atoms). It found 6 forms that the first hadn't, and missed 3. With a denser mesh (and a metal one layer thicker) or a wider sheet, the binding per atom of 12 clusters of four against free atoms moved by at most 0.09 eV (2%). Heaped less flat moved by at most 0.11 eV (10% of its mean size), but for one case whose new search missed the lowest heap, by 2.0 eV.", "doubts": ["Some of these results are doubtful; see the notes after them."], "note": "Its flat form's atoms differ in height by 1.1 Å, so that form isn't a level layer.", "energies_eV": {"heaped less flat, for the whole cluster (positive if flat is lower)": {"r²SCAN+rVV10": 1.43, "PBEsol": 1.64, "rev-vdW-DF2": 1.36, "HSE06+D3(BJ)": 1.65}, "binding per atom, against lone adatoms": {"r²SCAN+rVV10": 1.33, "PBEsol": 1.88, "rev-vdW-DF2": 1.61, "HSE06+D3(BJ)": 1.12}, "binding of the last atom, against a lone adatom": {"r²SCAN+rVV10": 2.66, "PBEsol": 3.77, "rev-vdW-DF2": 3.21, "HSE06+D3(BJ)": 2.23}, "energy per atom over the bulk metal": {"r²SCAN+rVV10": 2.59, "PBEsol": 2.59, "rev-vdW-DF2": 2.55}, "binding per atom, against free atoms": {"r²SCAN+rVV10": 2.28, "PBEsol": 3.23, "rev-vdW-DF2": 2.84, "HSE06+D3(BJ)": 2.12}}, "agreement_on_the_sign": {"heaped less flat, for the whole cluster (positive if flat is lower)": "all 4 methods agree", "binding per atom, against lone adatoms": "all 4 methods agree"}, "reacted_over_the_lowest_intact_in_r²SCAN+rVV10_eV": -4.26, "structures_in_r²SCAN+rVV10": {"surface_cell_ang": [[12.86, 0.0], [-2.05, 12.69]], "flat": {"shape": "a line", "raised_atoms": 0, "distances_between_neighbours_ang": [2.4], "each_atom's_nearest_in_the_slab_ang": ["O 2.02, O 2.02", "O 2.17, O 2.26, O 2.30"], "heights_over_the_clean_slab's_highest_atom_but_H_ang": [0.41, -0.66], "largest_move_of_a_slab_atom_but_H_ang": 1.75, "bader_charge_e": 2.14, "atoms'_Hirshfeld_moments_muB": [0.7, 1.0], "moment_of_the_cell_muB": 2.0, "highest_filled_and_lowest_empty_level_on_the_mesh_from_the_vacuum_eV": [-3.36, -2.22], "binding_within_the_cluster_lifted_off_and_frozen_eV": 1.45, "binding_of_that_frozen_cluster_to_the_slab_eV": 3.12, "distance_to_its_periodic_image_ang": 10.9, "atoms_from_its_middle_ang": ["Ti -0.49 0.96 0.54", "Ti 0.49 -0.96 -0.54"], "nearest_slab_atoms_ang": ["O -2.38 0.98 -0.16", "O 1.08 2.23 0.61", "O -1.01 -1.70 -1.92", "O 1.74 -2.82 -0.31", "O 1.81 -0.07 -2.19", "Si 1.59 1.31 -0.97", "Si -1.86 -0.19 -1.43", "H 0.95 3.18 0.52", "H -3.00 1.71 -0.33", "H 2.61 -2.71 0.11", "O 0.63 2.33 -1.88", "Si 1.73 -3.59 -1.79", "Si 2.98 -1.04 -2.75", "Si -1.27 -3.27 -2.25", "O -2.16 3.87 0.24", "O 2.37 -2.56 -2.84", "O 0.20 -3.96 -2.09"]}, "heaped": {"shape": "a line", "raised_atoms": 1, "distances_between_neighbours_ang": [1.94], "each_atom's_nearest_in_the_slab_ang": ["H 2.53", "O 2.24, O 2.25, H 2.44, H 2.55"], "heights_over_the_clean_slab's_highest_atom_but_H_ang": [2.63, 0.88], "largest_move_of_a_slab_atom_but_H_ang": 0.29, "bader_charge_e": 0.38, "atoms'_Hirshfeld_moments_muB": [1.2, 0.8], "moment_of_the_cell_muB": 2.0, "highest_filled_and_lowest_empty_level_on_the_mesh_from_the_vacuum_eV": [-3.31, -2.27], "binding_within_the_cluster_lifted_off_and_frozen_eV": 1.61, "binding_of_that_frozen_cluster_to_the_slab_eV": 1.53, "distance_to_its_periodic_image_ang": 12.2, "atoms_from_its_middle_ang": ["Ti -0.22 0.36 0.88", "Ti 0.22 -0.36 -0.88"], "nearest_slab_atoms_ang": ["O -1.34 -1.45 -2.06", "O 2.23 -0.98 -1.67", "H -1.23 1.59 -1.09", "H -1.89 -1.72 -1.30", "O 1.04 0.38 -3.44", "H 2.96 -1.12 -1.07", "Si 2.47 -0.35 -3.17", "O -1.84 2.20 -1.68"]}, "reacted": {"shape": "a line", "distances_between_neighbours_ang": [2.41], "each_atom's_nearest_in_the_slab_ang": ["O 1.93, H 1.93, O 2.13", "O 1.83, H 1.84, O 1.99"], "heights_over_the_clean_slab's_highest_atom_but_H_ang": [0.03, 1.55], "slab_bonds_parted": {"H–O": 2, "O–Si": 1}, "largest_move_of_a_slab_atom_but_H_ang": 4.8, "bader_charge_e": 2.77, "atoms'_Hirshfeld_moments_muB": [1.1, 0.7], "moment_of_the_cell_muB": 2.0, "highest_filled_and_lowest_empty_level_on_the_mesh_from_the_vacuum_eV": [-3.73, -2.46], "distance_to_its_periodic_image_ang": 11.1, "atoms_from_its_middle_ang": ["Ti -0.30 0.89 -0.76", "Ti 0.30 -0.89 0.76"], "nearest_slab_atoms_ang": ["O 0.92 -0.73 2.47", "H -1.38 -0.42 0.16", "O 0.83 2.45 -0.79", "O 0.87 -0.85 -1.14", "O -2.26 2.05 -1.05", "O -1.75 0.21 -2.63", "H 1.24 -0.07 3.08", "H -2.37 2.97 -0.77", "Si -2.63 1.59 -2.60", "Si 1.16 3.24 -2.13", "Si 1.00 -1.53 -2.60", "O 1.38 2.16 -3.35"]}}, "states_in_HSE06+D3(BJ)": {"flat": {"moment_of_the_cell_muB": 0.0, "highest_filled_and_lowest_empty_level_on_the_mesh_from_the_vacuum_eV": [-3.77, -1.59]}, "heaped": {"moment_of_the_cell_muB": 2.0, "highest_filled_and_lowest_empty_level_on_the_mesh_from_the_vacuum_eV": [-3.49, -1.75]}, "clean slab": {"band_edges_from_the_vacuum_on_a_2x2_mesh_through_Gamma_eV": [-9.17, -1.4]}, "D3's_part_of_heaped_less_flat_which_can_jump_with_coordination_eV": 0.32}, "lone_adatom": {"binding_against_the_free_atom_eV": {"r²SCAN+rVV10": 0.95, "PBEsol": 1.34, "rev-vdW-DF2": 1.23, "HSE06+D3(BJ)": 1.0}, "in_r²SCAN+rVV10": {"each_atom's_nearest_in_the_slab_ang": ["O 2.12, O 2.16"], "heights_over_the_clean_slab's_highest_atom_but_H_ang": [0.7], "largest_move_of_a_slab_atom_but_H_ang": 0.46, "bader_charge_e": 0.42, "atoms'_Hirshfeld_moments_muB": [1.9], "moment_of_the_cell_muB": 2.0, "highest_filled_and_lowest_empty_level_on_the_mesh_from_the_vacuum_eV": [-3.08, -2.03]}}, "free_atom's_unpaired_electrons": {"r²SCAN+rVV10": 4.0, "PBEsol": 4.0, "rev-vdW-DF2": 3.5, "HSE06+D3(BJ)": 2.0}, "bulk_metal_cohesive_energy_eV": {"r²SCAN+rVV10": 4.88, "PBEsol": 5.82, "rev-vdW-DF2": 5.38}, "clean_slab_in_r²SCAN+rVV10": {"band_edges_from_the_vacuum_on_a_2x2_mesh_through_Gamma_eV": [-8.31, -1.59]}, "notes_on_the_results": {"doubts": ["Under the flat cluster, a slab atom over 4.5 Å away moved by 1.7 Å, so its energy may include a change of the surface itself.", "An atom of the flat cluster lies 0.7 Å below the slab's highest atom but H, and so in the surface or a hollow of it.", "The flat cluster lies down in the surface or beneath it, and the heaped one higher, so heaped less flat compares two places, and isn't a preference of shape.", "With 2 Ti a reacted structure lies lower in r²SCAN+rVV10, so the intact ones that the energies use are only metastable."]}, "run_times": ["relaxations with a learned potential, and not DFT, 6 runs (113 to 114 atoms): 1 to 33 s each on one shared H100.", "search for a cluster's structures on the learned potential PET-MAD-S v1.6.0, 2 runs (113 to 114 atoms): 613 to 1,527 s each on 8 vCPUs (AMD EPYC).", "search for a cluster's structures on the learned potential PET-OMat-S v1.0.0, 2 runs (113 to 114 atoms): 724 to 1,704 s each on 8 vCPUs (AMD EPYC).", "r²SCAN+rVV10 points of a first look at a cluster, in the DFT code, 18 runs (113 to 114 atoms): 149 to 524 s each on 8 vCPUs (AMD EPYC, AMD EPYC 9755, Intel Xeon).", "r²SCAN+rVV10 points of a first look at a cluster (first steps chosen on PET-MAD-S v1.6.0, corrected to them), in the DFT code, 6 runs (113 to 114 atoms): 125 to 1,669 s each on 8 vCPUs (AMD EPYC, Intel Xeon).", "r²SCAN+rVV10 points of a first look at a cluster (first steps chosen on PET-OMat-S v1.0.0, corrected to them), in the DFT code, 7 runs (113 to 114 atoms): 200 to 1,004 s each on 8 vCPUs (AMD EPYC, Intel Xeon).", "r²SCAN+rVV10 points that relax a cluster (first steps chosen on PET-MAD-S v1.6.0, corrected to them), in the DFT code, 3 runs (113 to 114 atoms): 171 to 1,960 s each on 8 vCPUs (AMD EPYC, Intel Xeon).", "r²SCAN+rVV10 points that relax a cluster (first steps chosen on PET-OMat-S v1.0.0, corrected to them), in the DFT code, 5 runs (113 to 114 atoms): 366 to 2,561 s each on 8 vCPUs (AMD EPYC, Intel Xeon).", "r²SCAN+rVV10 points that relax a cluster, in the DFT code, 6 runs (113 to 114 atoms): 215 to 3,781 s each on 8 vCPUs (AMD EPYC, AMD EPYC 9755, Intel Xeon).", "r²SCAN+rVV10 points that relax a cluster, with the search for lower states (first steps chosen on PET-OMat-S v1.0.0, corrected to them), in the DFT code, 2 runs (114 atoms): 448 to 1,192 s each on 16 vCPUs (AMD EPYC, Intel Xeon).", "r²SCAN+rVV10 points that relax a cluster, with the search for lower states, in the DFT code, 5 runs (113 to 114 atoms): 297 to 2,164 s each on 16 vCPUs (AMD EPYC, AMD EPYC 9755).", "search for a cluster's structures at the lone adatom's depth, on the learned potential PET-MAD-S v1.6.0, 3 runs (114 atoms): 272 to 334 s each on 16 vCPUs (AMD EPYC).", "search for a cluster's structures at the lone adatom's depth, on the learned potential PET-OMat-S v1.0.0, 3 runs (114 atoms): 174 to 325 s each on 16 vCPUs (AMD EPYC, Intel Xeon).", "r²SCAN+rVV10 points of a first look at a cluster (first steps chosen on PET-OMat-S v1.0.0, corrected to them), in the DFT code, 4 runs (114 atoms): 21 to 25 s each on one H100.", "r²SCAN+rVV10 points that relax a cluster (first steps chosen on PET-OMat-S v1.0.0, corrected to them), in the DFT code (114 atoms): 30 s on one H100.", "r²SCAN+rVV10 points of a first look at a cluster (first steps chosen on PET-MAD-S v1.6.0, corrected to them), in the DFT code, 3 runs (114 atoms): 20 to 64 s each on one H100.", "PBEsol points that relax a cluster, with the search for lower states (first steps chosen on PET-OMat-S v1.0.0, corrected to them), in the DFT code (114 atoms): 663 s on 16 vCPUs (Intel Xeon).", "rev-vdW-DF2 points that relax a cluster, with the search for lower states (first steps chosen on PET-OMat-S v1.0.0, corrected to them), in the DFT code (114 atoms): 463 s on 16 vCPUs (AMD EPYC).", "HSE06+D3(BJ) single point of a cluster on its slab, with the search for lower states, in the DFT code, 3 runs (113 to 114 atoms): 3,673 to 3,938 s each on 32 vCPUs (AMD EPYC 9755, Intel Xeon).", "r²SCAN+rVV10 single points of a cluster lifted off its slab, with the search for lower states, in the DFT code, 2 runs (2 atoms): 1,279 to 1,375 s each on 8 vCPUs (Intel Xeon).", "PBEsol points that relax a cluster, with the search for lower states, in the DFT code, 2 runs (113 to 114 atoms): 559 to 595 s each on 16 vCPUs (AMD EPYC 9755, Intel Xeon).", "rev-vdW-DF2 points that relax a cluster, with the search for lower states, in the DFT code, 2 runs (113 to 114 atoms): 302 to 569 s each on 16 vCPUs (AMD EPYC, AMD EPYC 9755).", "r²SCAN+rVV10 relaxation of a clean slab (112 atoms): 195 s on 16 vCPUs (AMD EPYC).", "test of whether clusters break a slab's bonds, on the learned potential PET-MAD-S v1.6.0 (116 atoms): 479 s on 4 vCPUs (AMD EPYC).", "test of whether clusters break a slab's bonds, on the learned potential PET-OMat-S v1.0.0 (116 atoms): 544 s on 4 vCPUs (AMD EPYC).", "drawing of a cluster's random starts, 14 runs (113 to 118 atoms): 2 to 4 s each on 4 vCPUs (AMD EPYC).", "r²SCAN+rVV10 points that relax a cluster, with the search for lower states (first steps chosen on PET-MAD-S v1.6.0, corrected to them), in the DFT code (113 atoms): 381 s on 16 vCPUs (AMD EPYC).", "PBEsol relaxation of a clean slab, 2 runs (112 atoms): 44 to 84 s each on 16 vCPUs (AMD EPYC).", "rev-vdW-DF2 relaxation of a clean slab, 2 runs (112 atoms): 49 to 113 s each on 16 vCPUs (AMD EPYC).", "r²SCAN+rVV10 single point of a clean slab, with the search for lower states, in the DFT code (112 atoms): 94 s on 16 vCPUs (AMD EPYC).", "r²SCAN+rVV10 states of a free atom in the DFT code (1 atoms): 54 s on 8 vCPUs (AMD EPYC).", "r²SCAN+rVV10 relaxation of a bulk metal in the DFT code (2 atoms): 18 s on 8 vCPUs (AMD EPYC).", "r²SCAN+rVV10 single point of a clean slab, for its band edges, in the DFT code (112 atoms): 8 s on one H200.", "PBEsol single point of a clean slab, with the search for lower states, in the DFT code (112 atoms): 57 s on 16 vCPUs (AMD EPYC).", "PBEsol states of a free atom in the DFT code (1 atoms): 69 s on 8 vCPUs (AMD EPYC).", "PBEsol relaxation of a bulk metal in the DFT code (2 atoms): 9 s on 8 vCPUs (AMD EPYC).", "rev-vdW-DF2 single point of a clean slab, with the search for lower states, in the DFT code (112 atoms): 94 s on 16 vCPUs (AMD EPYC).", "rev-vdW-DF2 states of a free atom in the DFT code (1 atoms): 124 s on 8 vCPUs (AMD EPYC).", "rev-vdW-DF2 relaxation of a bulk metal in the DFT code (2 atoms): 12 s on 8 vCPUs (AMD EPYC).", "HSE06+D3(BJ) single point of a clean slab, with the search for lower states, in the DFT code (112 atoms): 38 s on one H200.", "HSE06+D3(BJ) states of a free atom in the DFT code (1 atoms): 41 s on 8 vCPUs (AMD EPYC).", "HSE06+D3(BJ) single point of a clean slab, for its band edges, in the DFT code (112 atoms): 12 s on one H200."]}